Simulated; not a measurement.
{"series": "Pairs of Mg on a site of In with a defect on a site of In in bixbyite In2O3, at the charge 0", "what_changes": "the partner", "about": "These values are gathered from the members' own records, and the series may have further members that aren't given here. A pair of members is compared in the methods that have both. The methods disagree on it if two put it in opposite orders, each by more than any stated margin, and it's otherwise too close to tell if one is within that margin. Signs are counted likewise. A percentage is null where the mean size is within the margin. Agreement between methods doesn't show that they're right.", "quantities": [{"quantity": "the relaxation volume, in Å³", "methods_and_checks": ["Plane-wave PAW DFT, from supercells' stresses, with each method on its own lattice. Against measurements, and as a share of their mean size, HSE06 missed the volumes of 12 dopants in Si, Ge, GaAs and diamond by 20% on average, the pressure shifts of 16 levels in Si, Ge, GaAs and InP by 19%, and the traceless dipoles of 6 defects in Si and diamond by 26%, with every clear sign right. Most of those levels' shifts are largely the band's own. No other host was checked, and so no oxide or nitride."], "members": [{"member": "Ge on a site of In", "HSE06": -14.9, "DD-r²SCAN": -14.8, "r²SCAN": -15.1}, {"member": "Hf on a site of In", "HSE06": -5.8, "DD-r²SCAN": -5.5, "r²SCAN": -6.4, "HSEsol": -5.5}, {"member": "Mg on a site of In", "HSE06": -7.3, "DD-r²SCAN": -7.3, "r²SCAN": -7.9}, {"member": "Si on a site of In", "HSE06": -11.9, "DD-r²SCAN": -11.8, "r²SCAN": -12.5}, {"member": "Sn on a site of In", "HSE06": -6.5, "DD-r²SCAN": -6.4, "r²SCAN": -6.7}, {"member": "Ti on a site of In", "HSE06": -12.3, "DD-r²SCAN": -11.8, "r²SCAN": -12.5}, {"member": "Zn on a site of In", "HSE06": -7.0, "DD-r²SCAN": -7.3, "r²SCAN": -7.9}, {"member": "Zr on a site of In", "HSE06": -5.4, "DD-r²SCAN": -4.8, "r²SCAN": -5.5, "HSEsol": -5.0}, {"member": "a vacancy of In", "HSE06": 0.8, "DD-r²SCAN": 0.3, "r²SCAN": -1.0}], "agreement": {"margin": 0.7, "all methods": {"on_each_member's_sign": {"agree": 8, "disagree": 1}, "on_each_pair's_order": {"agree": 31, "disagree": 0, "too_close_to_tell": 5}}, "DD-r²SCAN against HSE06": {"on_each_member's_sign": {"agree": 8, "disagree": 0, "too_close_to_tell": 1}, "on_each_pair's_order": {"agree": 31, "disagree": 0, "too_close_to_tell": 5}, "mean_difference": 0.1, "mean_absolute_difference_as_percent_of_the_mean_size": 3.5, "mean_absolute_difference_in_changes_between_members_as_percent_of_their_mean_size": 7.7}, "r²SCAN against HSE06": {"on_each_member's_sign": {"agree": 8, "disagree": 1}, "on_each_pair's_order": {"agree": 31, "disagree": 0, "too_close_to_tell": 5}, "mean_difference": -0.578, "mean_absolute_difference_as_percent_of_the_mean_size": 7.2, "mean_absolute_difference_in_changes_between_members_as_percent_of_their_mean_size": 10.5}, "HSEsol against HSE06": {"on_each_member's_sign": {"agree": 2, "disagree": 0}, "on_each_pair's_order": {"agree": 0, "disagree": 0, "too_close_to_tell": 1}, "mean_difference": 0.35, "mean_absolute_difference_as_percent_of_the_mean_size": 6.3, "mean_absolute_difference_in_changes_between_members_as_percent_of_their_mean_size": null}}}]}